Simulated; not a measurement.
{"formula": "Sr2Si2O5(OH)2·H2O", "space_group": "Fdd2", "property": "phonon spectrum", "method": {"name": "harmonic phonons by finite displacements in r²SCAN", "program": "The DFT code for the forces and phonopy 4.13 for the interpolation, with our own scripts for the force constants and sums", "known_error": "In our tests of r²SCAN on insulators without moments, the highest optical frequency at Γ, without any longitudinal shift, was typically 1.3% from the measured one (91 crystals) and the entropy at 298 K 1.2% (62), with nine in ten within about 6 and 4%, but one soft polar mode was 30% too low."}, "notes": ["The force constants are from frozen waves at 5 distinct wavevectors, on a superlattice that is at least 12 Å across.", "The LO–TO splitting is from Born charges and ε∞ found by perturbation theory with r²SCAN.", "The optical frequencies at Γ are without the shift of the longitudinal modes.", "The sums over the modes are given whether or not the crystal survives to each temperature, and leave out anharmonicity and thermal expansion.", "An instability between the calculated wavevectors could be missed, as could a weak one to a uniform strain.", "The Debye temperature is that of a Debye spectrum with the same mean frequency, and can lie far from the usual one, which rests on the sound waves.", "The dispersion's lines are in the reciprocal axes of the conventional cell, and run from Γ up to the wave that doubles the primitive cell. A point with * is interpolated, which is least sure for the lowest branches, and can make a real mode imaginary. At ζ = 0 the longitudinal modes have their shift for that direction. Only the lowest and the highest modes are listed, and … stands for the rest.", "Wavevectors q are in the reciprocal axes of the conventional cell. After ≡ comes the shortest equivalent one.", "The remaining notes are on the crystal's structure and ground state.", "The gap in r²SCAN is typically 20 to 30% too narrow, by our tests."], "values": {"has_imaginary_modes": false, "highest_frequency_cm-1": 3215, "optical_frequencies_at_gamma_cm-1": [76, 88, 100, 111, 113, 117, 120, 124, 126, 127, 137, 144, 145, 158, 162, 165, 181, 190, 200, 204, 206, 213, 218, 218, 229, 231, 233, 234, 242, 253, 269, 277, 290, 316, 326, 333, 342, 362, 370, 378, 378, 405, 423, 426, 426, 460, 461, 464, 473, 483, 491, 496, 497, 609, 611, 770, 776, 801, 803, 819, 823, 874, 875, 909, 921, 923, 929, 932, 967, 996, 998, 999, 1007, 1015, 1036, 1081, 1086, 1089, 1092, 1228, 1235, 1235, 1241, 1710, 1710, 2618, 2629, 2661, 2699, 3164, 3184, 3189, 3196], "highest_longitudinal_frequency_at_gamma_cm-1": 3215, "frequencies_at_zone_boundary_cm-1": {"q = (0, 1, 0)": [51, 51, 55, 55, 89, 89, 113, 113, 120, 120, 123, 123, 136, 136, 142, 142, 156, 156, 174, 174, 196, 196, 207, 207, 217, 217, 226, 226, 234, 234, 237, 237, 266, 266, 284, 284, 322, 322, 343, 343, 357, 357, 389, 389, 408, 408, 432, 432, 456, 456, 478, 478, 493, 493, 503, 503, 610, 610, 773, 773, 802, 802, 821, 821, 874, 874, 914, 914, 932, 932, 958, 958, 997, 997, 1007, 1007, 1044, 1044, 1087, 1087, 1093, 1093, 1234, 1234, 1241, 1241, 1710, 1710, 2622, 2622, 2710, 2710, 3185, 3185, 3194, 3194], "q = (1, 0, 0)": [71, 71, 81, 81, 103, 103, 114, 114, 126, 126, 133, 133, 143, 143, 155, 155, 160, 160, 164, 164, 191, 191, 207, 207, 217, 217, 228, 228, 231, 231, 246, 246, 255, 255, 290, 290, 322, 322, 340, 340, 355, 355, 376, 376, 402, 402, 442, 442, 454, 454, 470, 470, 497, 497, 507, 507, 618, 618, 769, 769, 812, 812, 835, 835, 870, 870, 905, 905, 935, 935, 955, 955, 1002, 1002, 1003, 1003, 1028, 1028, 1089, 1089, 1090, 1090, 1230, 1230, 1235, 1235, 1710, 1710, 2646, 2646, 2662, 2662, 3174, 3174, 3198, 3198], "q = (1/2, 1/2, 1/2)": [72, 74, 86, 92, 95, 103, 106, 110, 117, 118, 124, 126, 131, 137, 141, 144, 157, 159, 168, 175, 185, 190, 200, 203, 210, 217, 223, 227, 233, 237, 246, 247, 253, 264, 301, 305, 324, 327, 330, 341, 348, 359, 380, 387, 393, 405, 430, 442, 453, 463, 467, 481, 488, 494, 511, 516, 610, 612, 775, 776, 795, 799, 826, 829, 871, 872, 905, 916, 923, 931, 938, 956, 996, 1007, 1009, 1022, 1024, 1037, 1078, 1088, 1088, 1111, 1230, 1232, 1232, 1239, 1709, 1710, 2634, 2657, 2668, 2684, 3168, 3173, 3204, 3206], "q = (0, 0, 1) ≡ (1, 1, 0)": [81, 81, 82, 82, 104, 104, 114, 114, 115, 115, 130, 130, 146, 146, 149, 149, 155, 155, 171, 171, 198, 198, 215, 215, 216, 216, 219, 219, 235, 235, 236, 236, 262, 262, 289, 289, 328, 328, 330, 330, 363, 363, 372, 372, 403, 403, 441, 441, 453, 453, 475, 475, 493, 493, 507, 507, 618, 618, 769, 769, 812, 812, 832, 832, 870, 870, 904, 904, 942, 942, 947, 947, 997, 997, 1007, 1007, 1035, 1035, 1086, 1086, 1092, 1092, 1231, 1231, 1234, 1234, 1710, 1710, 2644, 2644, 2666, 2666, 3175, 3175, 3197, 3197]}, "dispersion_cm-1": {"(ζ, 0, 0)": {"ζ = 0": [0, 0, 0, 76, 88, 100, 111, 113, 117, 120, 126, 127, 135, 137, 145, 148, 158, "…", 2699, 3164, 3189, 3196, 3198], "ζ = 1/2*": [46, 46, 69, 82, 95, 101, 113, 115, 120, 120, 126, 127, 139, 140, 150, 151, "…", 2685, 3167, 3184, 3197, 3198], "ζ = 1": [71, 71, 81, 81, 103, 103, 114, 114, 125, 125, 133, 133, 143, 143, 155, 155, 160, 160, 164, 164, 191, 191, 207, 207, 217, 217, 228, 228, 231, 231, "…", 1710, 1710, 2646, 2646, 2662, 2662, 3174, 3174, 3198, 3198]}, "(0, ζ, 0)": {"ζ = 0": [0, 0, 0, 76, 88, 101, 111, 113, 117, 120, 124, 127, 131, 144, 145, 147, 158, "…", 2719, 3184, 3189, 3189, 3196], "ζ = 1/2*": [27, 29, 46, 71, 77, 107, 108, 116, 116, 119, 123, 131, 131, 138, 145, "…", 2716, 3184, 3187, 3192, 3196], "ζ = 1": [51, 51, 55, 55, 89, 89, 113, 113, 120, 120, 123, 123, 136, 136, 142, 142, 156, 156, 174, 174, 196, 196, 207, 207, 217, 217, 226, 226, 234, 234, "…", 1710, 1710, 2622, 2622, 2710, 2710, 3185, 3185, 3194, 3194]}, "(0, 0, ζ)": {"ζ = 0": [0, 0, 0, 76, 88, 100, 111, 113, 120, 122, 124, 126, 127, 137, 144, 145, 158, "…", 2699, 3164, 3184, 3196, 3215], "ζ = 1/2*": [65, 76, 96, 97, 98, 98, 108, 116, 117, 122, 128, 128, 128, 135, 139, "…", 2686, 3167, 3174, 3205, 3206], "ζ = 1": [81, 81, 82, 82, 104, 104, 114, 114, 115, 115, 130, 130, 146, 146, 149, 149, 155, 155, 171, 171, 198, 198, 215, 215, 216, 216, 219, 219, 235, 235, "…", 1710, 1710, 2644, 2644, 2666, 2666, 3175, 3175, 3197, 3197]}}, "density_of_states": {"bin_width_cm-1": 200, "percent_of_modes": [23, 24, 12, 5, 13, 9, 4, 0, 2, 0, 0, 0, 0, 4, 0, 3, 1]}, "mean_frequency_cm-1": 730, "mean_frequency_by_element_cm-1": {"Sr": 139, "H": 1634, "Si": 585, "O": 461}, "debye_temperature_of_the_mean_frequency_K": 1400, "widest_gap_cm-1": 905, "branch_groups": [{"branches": 36, "range_cm-1": [0, 305], "kinetic_energy_percent": {"O": 56, "Sr": 33}}, {"branches": 20, "range_cm-1": [315, 525], "kinetic_energy_percent": {"O": 83, "Si": 14}}, {"branches": 2, "range_cm-1": [608, 619], "kinetic_energy_percent": {"Si": 53, "O": 44}}, {"branches": 2, "range_cm-1": [768, 776], "kinetic_energy_percent": {"H": 70, "O": 25}}, {"branches": 4, "range_cm-1": [795, 836], "kinetic_energy_percent": {"O": 54, "Si": 30, "H": 16}}, {"branches": 2, "range_cm-1": [870, 875], "kinetic_energy_percent": {"H": 94}}, {"branches": 6, "range_cm-1": [898, 967], "kinetic_energy_percent": {"O": 45, "H": 32, "Si": 23}}, {"branches": 6, "range_cm-1": [994, 1051], "kinetic_energy_percent": {"O": 58, "Si": 31, "H": 11}}, {"branches": 4, "range_cm-1": [1078, 1113], "kinetic_energy_percent": {"H": 81, "O": 13}}, {"branches": 4, "range_cm-1": [1228, 1246], "kinetic_energy_percent": {"H": 93}}, {"branches": 2, "range_cm-1": [1708, 1713], "kinetic_energy_percent": {"H": 95}}, {"branches": 4, "range_cm-1": [2618, 2719], "kinetic_energy_percent": {"H": 93}}, {"branches": 4, "range_cm-1": [3164, 3215], "kinetic_energy_percent": {"H": 94}}], "zero_point_energy_meV_per_atom": 135.7, "vibrational_free_energy_meV_per_atom": {"50 K": 136, "100 K": 134, "200 K": 127, "298 K": 114, "600 K": 47, "1000 K": -89}, "vibrational_entropy_J_per_K_mol_atoms": {"50 K": 1.1, "100 K": 4.0, "200 K": 10.1, "298 K": 15.2, "600 K": 27.0, "1000 K": 37.6}, "isochoric_heat_capacity_J_per_K_mol_atoms": {"50 K": 2.4, "100 K": 6.4, "200 K": 11.3, "298 K": 14.3, "600 K": 19.3, "1000 K": 21.9}, "isochoric_specific_heat_at_298_K_J_per_g_K": 0.631, "mean_on_site_force_constant_N_per_m": {"Sr": 124, "H": 209, "Si": 753, "O": 346}, "rms_displacement_along_one_axis_at_298_K_Å": {"Sr": 0.088, "H": 0.152, "Si": 0.078, "O": 0.104}, "rms_displacement_along_one_axis_at_0_K_Å": {"Sr": 0.041, "H": 0.125, "Si": 0.043, "O": 0.062}, "rms_displacement_by_axis_at_298_K_Å": {"Sr": {"a": 0.084, "b": 0.088, "c": 0.092}, "H": {"a": 0.161, "b": 0.151, "c": 0.142}, "Si": {"a": 0.077, "b": 0.077, "c": 0.079}, "O": {"a": 0.11, "b": 0.104, "c": 0.098}}}, "structure": {"cell": {"a": 11.617, "b": 20.49, "c": 6.151}, "sites": [["Sr", "16b", 0.0833, 0.1761, 0], ["H", "16b", 0.0144, 0.3236, 0.9739], ["H", "16b", 0.0433, 0.0291, 0.0808], ["Si", "16b", 0.0826, 0.0658, 0.4941], ["O", "8a", 0, 0, 0.5068], ["O", "8a", 0, 0, 0.9808], ["O", "16b", 0.0253, 0.1228, 0.6369], ["O", "16b", 0.0442, 0.2916, 0.8597], ["O", "16b", 0.1123, 0.0834, 0.2473]], "relaxed_in": "r²SCAN", "starting_structure": "a guess, made by putting other elements into another crystal's structure, and relaxing or resizing it with learned potentials"}, "ground_state": {"method": "r²SCAN", "program": "dft", "energy_above_hull_meV_per_atom": 0, "magnetic_order": "none"}, "notes_on_the_results": {"notes": ["The zone's boundary is listed only where a wave doubles the cell. The softest mode there has 56% of its kinetic energy on Sr, 31% on O and 12% on Si."]}, "run_times": {"this_property": ["r²SCAN single point (32 atoms, 32 k-points): 20 s on 4 vCPUs (Intel Xeon).", "r²SCAN single point, 220 runs: from 5 s (32 atoms, 32 k-points) to 87 s (64 atoms, 16 k-points) on 16 vCPUs, summing to 80 min.", "r²SCAN DFPT permittivity and Born charges with their ground state (32 atoms, 32 k-points, further k-points of its own for the field's response): 28 s on 16 vCPUs (Intel Xeon).", "phonopy, phonon spectrum and thermal properties from given force constants (32 atoms): 13 s on 4 vCPUs (AMD EPYC).", "phonopy, phonon density of states from given force constants (32 atoms): 6 s on 4 vCPUs (AMD EPYC).", "phonopy, phonon dispersion from given force constants (32 atoms): 1 s on 4 vCPUs (AMD EPYC).", "Together these used 22 vCPU-hours."]}}